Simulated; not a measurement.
{"material": "I4/mmm TaNi₂(110) on I4/mmm BaO₂(001)", "family": "metals on semiconductors and insulators", "design": {"substrate": "BaO2", "film": "TaNi2", "fit": 1}, "method": "One abrupt interface between two stoichiometric slabs in vacuum, at 0 K, with the film strained to the substrate. Indices are on the axes of each space group's standard setting. Each crystal was relaxed beforehand in r²SCAN+rVV10 in VASP. The learned potential PET-MAD ranked its faces and endings, and with D3 chose the arrangement, and but for magnetic metals and some other magnets set the film's thinning and inner displacements and each slab's far face, which DFT holds as they are. r²SCAN+rVV10 in our DFT code (PAW, 480 eV, dipole correction) relaxed up to 6 Å on each side of the interface, and the same atoms of each slab alone, for up to three pairs of endings. The values are those of the pair with the highest work of separation less the cost of its two cuts, which is the potential's less what the bare slabs gain in DFT. Band edges are those of the unstrained bulk crystals in HSE06, plus any spin–orbit shift from r²SCAN in VASP, lined up by the atoms' potentials in each slab's middle, and followed to the interface along any field there.", "check_against_measurements": {"summary": "The barriers were compared with published measurements on 249 pairs, whatever face was measured and with a pair's two barriers related by its measured gap, and were 0.45 eV off for electrons and 0.53 for holes (root mean square), with the largest misses on wide gaps. Their differences between two substrates under one metal beat predicting none, though for electrons only narrowly without the gaps of over 5 eV, but those between two metals on one substrate didn't: they were 0.44 eV off against 0.38, though 70% of those measured at 0.2 eV or more had the right sign. The works were compared with those of 62 pairs, mostly from liquid drops on ceramics or glass and then raised by 28% (the median by which the solid metals' calculated surface energies exceed their liquids' measured surface tensions), and were 0.76 J/m² too high on average, most of all on nitrides, SiC and diamond, and their differences were worse than predicting none (1.04 against 0.54 J/m²). The dipole is unchecked. Where two metals' barriers were calculated to differ by 0.65 eV or more, the measured difference was typically a third of that, so a ranking of metals is the calculation's, and may not hold in real contacts. The 25 electron barriers that were calculated at 0.6 eV or less, with 1.5 eV or more for holes, were 0.5 eV too low on average. About a fifth of the library was added after this comparison: most of its magnets, ordered alloys and semimetals, every crystal of over 24 atoms, and those with Pr, Nd or a noble gas. Eleven electron barriers with those metals, seven of them Cr's, were then 0.77 eV off, or 0.43 without Cr on BN, which was 2.2 eV too low. Three more were stopped unfinished.", "properties": {"electron barrier": {"bar": "missed, with an error in a change of substrate of 0.63 eV, against a bar of 0.40 and 1.31 for predicting no change", "least_change_taken_as_resolved": "0.65 eV"}, "hole barrier": {"bar": "missed, with an error in a change of substrate of 0.80 eV, against a bar of 0.40 and 1.71 for predicting no change", "least_change_taken_as_resolved": "0.8 eV"}}, "failed": {"a barrier's change between two metals on one substrate": "an error of 0.44 eV, against a bar of 0.40 and 0.38 for predicting no change", "work of separation": "an error in a change of 1.04 J/m², against a bar of 0.45 and 0.54 for predicting no change"}}, "known_limit": "Against measurements of liquid metals on crystals with a gap, this method's works of separation did worse than predicting no change. They are those of ideal, clean faces, and can be many times the measured ones, above all on diamond, SiC and nitrides. Our DFT code often warns that a k-mesh, which is shifted off Γ, lacks the crystal's symmetry. For 107 bulk crystals with that warning, the HSE06 gaps were within 0.1 eV of VASP's. Its effect on the slabs is untested.", "warnings": ["Nothing tests how far the two crystals would react in time, or whether this interface could be grown. Other faces, endings or oxygen contents can give very different values."], "caution": "Some of these results are doubtful; see the notes after them.", "substrate": {"formula": "BaO2", "space_group": "I4/mmm", "lattice_lengths_A": [3.79, 3.79, 6.813], "face": "(001)", "cells_in_the_ending": 1, "outer_planes_before_relaxing": "O, Ba at 0.7 Å, O at 1.5 Å", "on_the_relaxed_bare_face": "each element's outermost atom lies at a depth of 0.0 Å for O and 0.8 Å for Ba", "hse06_gap_eV": 3.86, "r2scan_rvv10_gap_without_spin_orbit_coupling_eV": 2.68, "spin_orbit_coupling_included": true, "bare_ionisation_energy_eV": 5.54, "bare_electron_affinity_eV": 1.68}, "film": {"formula": "TaNi2", "space_group": "I4/mmm", "lattice_lengths_A": [3.135, 3.135, 7.807], "face": "(110)", "cells_in_the_ending": 1, "outer_planes_before_relaxing": "TaNi₂, TaNi₂ at 2.2 Å", "on_the_relaxed_bare_face": "each element's outermost atom lies at a depth of 0.0 Å for Ta and 0.1 Å for Ni", "note": "The lattice lengths are the unstrained crystal's, and the bare levels the strained film's.", "bare_work_function_eV": 4.91}, "fit": "5 cells of TaNi₂(110) on 6 of BaO₂(001), with [3-3-1] along [100], in 86.2 Å² and 198 atoms; the film is strained by +1.5% and −1.8% in the plane and +0.2% along its normal", "values": {"electron_barrier_eV": 3.02, "hole_barrier_eV": 0.84, "work_of_separation_J_per_m2": 4.47, "shortest_distance_across_A": 1.77, "interface_dipole_eV": 0.21}, "standard_errors": {}, "definitions": {"electron_barrier_eV": "The substrate's conduction edge less the Fermi level.", "hole_barrier_eV": "The Fermi level less the substrate's valence edge.", "work_of_separation_J_per_m2": "The energy to part the interface into two relaxed slabs, with the film still strained.", "shortest_distance_across_A": "The shortest distance between an atom of the substrate and one of the film.", "interface_dipole_eV": "How far joining raises the film's levels against the substrate's, from where a common vacuum level puts them."}, "search": ["the learned potential PET-MAD, with D3's dispersion, relaxed 32 placings, and has a work of separation of 4.58 J/m² for this one", "BaO₂ ends, before relaxing and in one cell of its face, in O, Ba at 0.7 Å, O at 1.5 Å", "TaNi₂ ends, before relaxing and in one cell of its face, in TaNi₂, TaNi₂ at 2.2 Å"], "other_endings": [], "bonding": "shortest distance across 1.77 Å (Ta–O, the film's atom first); contacts within 1.17 times their covalent radii and 0.7 Å of both atoms' shortest: Ta–O 8.1 per nm² at 1.77–1.94 Å, Ni–O 9.3 per nm² at 1.85–2.05 Å", "structure": {"cell_A": [[-7.581, 0.0, 0.0], [-3.79, -11.371, 0.0], [0.0, 0.0, 46.08]], "symbols": "O Ba O O Ba O O Ba O O Ba O O Ba O O Ba O O Ba O O Ba O O Ba O O Ba O O Ba O O Ba O O Ba O O Ba O O Ba O O Ba O O Ba O O Ba O O Ba O O Ba O O Ba O O Ba O O Ba O O Ba O O Ba O O Ba O O Ba O O Ba O O Ba O O Ba O O Ba O O Ba O O Ba O O Ba O O Ba O O Ba O Ta Ni Ni Ta Ni Ni Ta Ni Ni Ta Ni Ni Ta Ni Ni Ta Ni Ni Ta Ni Ni Ta Ni Ni Ta Ni Ni Ta Ni Ni Ta Ni Ni Ta Ni Ni Ta Ni Ni Ta Ni Ni Ta Ni Ni Ta Ni Ni Ta Ni Ni Ta Ni Ni Ta Ni Ni Ta Ni Ni Ta Ni Ni Ta Ni Ni Ta Ni Ni Ta Ni Ni Ta Ni Ni Ta Ni Ni Ta Ni Ni Ta Ni Ni Ta Ni Ni Ta Ni Ni", "substrate_atoms": 108, "positions_from_the_learned_potential_A": [[-3.79, -3.8, 6.9], [-5.69, -5.7, 7.66], [-7.59, -7.59, 8.4], [-5.69, -5.68, 10.3], [-7.58, -7.59, 11.04], [-5.69, -5.69, 11.78], [-3.79, -3.79, 13.7], [-5.69, -5.69, 14.44], [-7.58, -7.58, 15.19], [-5.69, -5.69, 17.1], [-7.58, -7.58, 17.85], [-5.69, -5.69, 18.59], [-3.79, -3.79, 20.51], [-5.69, -5.68, 21.36], [-7.56, -7.56, 21.97], [-5.69, -5.61, 24.1], [-7.62, -7.61, 24.55], [-5.68, -3.2, 26.82], [-3.79, -0.01, 6.9], [-5.69, -1.91, 7.66], [-7.59, -3.8, 8.4], [-5.69, -1.89, 10.3], [-7.58, -3.8, 11.04], [-5.69, -1.9, 11.78], [-3.79, -0.0, 13.7], [-5.69, -1.9, 14.44], [-7.58, -3.79, 15.19], [-5.69, -1.9, 17.1], [-7.58, -3.79, 17.85], [-5.69, -1.9, 18.59], [-3.79, -0.0, 20.51], [-5.69, -1.9, 21.4], [-7.67, -3.73, 21.98], [-5.69, -1.94, 23.89], [-7.49, -3.9, 24.58], [-9.44, -11.27, 26.28], [-7.58, -3.8, 6.9], [-1.9, -5.7, 7.66], [-3.8, -7.59, 8.4], [-1.9, -5.68, 10.3], [-3.79, -7.59, 11.04], [-9.48, -5.69, 11.78], [-7.58, -3.79, 13.7], [-1.9, -5.69, 14.44], [-3.79, -7.58, 15.19], [-1.9, -5.69, 17.1], [-3.79, -7.58, 17.85], [-9.48, -5.69, 18.59], [-7.58, -3.79, 20.51], [-9.48, -5.71, 21.4], [-3.81, -7.56, 21.97], [-9.46, -5.67, 24.06], [-3.8, -7.62, 24.55], [-2.07, -4.2, 26.99], [-0.0, -0.01, 6.9], [-1.9, -1.91, 7.66], [-3.8, -3.8, 8.4], [-1.9, -1.89, 10.3], [-3.79, -3.8, 11.04], [-1.9, -1.9, 11.78], [-0.0, -0.0, 13.7], [-1.9, -1.9, 14.44], [-3.79, -3.79, 15.19], [-1.9, -1.9, 17.1], [-3.79, -3.79, 17.85], [-1.9, -1.9, 18.59], [-0.0, -0.0, 20.51], [-1.9, -1.9, 21.06], [-3.7, -3.73, 21.97], [-1.91, -1.88, 25.71], [-3.89, -3.88, 24.56], [-5.85, -10.8, 26.98], [-3.79, -7.59, 6.9], [-5.69, -9.49, 7.66], [-3.8, -0.01, 8.4], [-5.69, -9.47, 10.3], [-3.79, -0.01, 11.04], [-5.69, -9.48, 11.78], [-3.79, -7.58, 13.7], [-5.69, -9.48, 14.44], [-7.58, -11.37, 15.19], [-5.69, -9.48, 17.1], [-3.79, 0.0, 17.85], [-5.69, -9.48, 18.59], [-3.79, -7.58, 20.51], [-5.68, -9.46, 21.38], [-3.69, -0.08, 21.96], [-5.67, -9.46, 24.0], [-7.6, -11.27, 24.51], [-5.7, -7.58, 26.88], [-7.58, -7.59, 6.9], [-9.48, -9.49, 7.66], [-0.01, -0.01, 8.4], [-9.48, -9.47, 10.3], [-0.0, -0.01, 11.04], [-9.48, -9.48, 11.78], [-7.58, -7.58, 13.7], [-9.48, -9.48, 14.44], [-11.37, -11.37, 15.19], [-9.48, -9.48, 17.1], [0.0, 0.0, 17.85], [-9.48, -9.48, 18.59], [-7.58, -7.58, 20.51], [-9.48, -9.48, 21.35], [-0.1, -0.08, 21.97], [-9.46, -9.49, 23.89], [-11.28, -11.3, 24.51], [-9.65, -8.21, 26.9], [-7.45, -5.58, 39.18], [-6.18, -7.87, 39.11], [-8.72, -7.83, 39.11], [-9.35, -6.72, 36.99], [-8.08, -9.01, 37.01], [-6.83, -6.7, 37.01], [-7.45, -5.58, 34.78], [-6.18, -7.86, 34.78], [-8.71, -7.84, 34.78], [-9.39, -6.74, 32.59], [-8.16, -9.03, 32.58], [-6.89, -6.77, 32.58], [-7.43, -5.6, 30.39], [-6.14, -7.82, 30.34], [-8.69, -7.8, 30.38], [-9.48, -6.8, 28.16], [-8.28, -9.11, 28.34], [-7.02, -6.79, 28.17], [-7.45, -10.13, 39.18], [-2.39, -1.05, 39.11], [-4.92, -1.01, 39.11], [-9.35, -11.27, 36.99], [-4.29, -2.19, 37.01], [-6.83, -11.25, 37.01], [-7.45, -10.13, 34.78], [-2.39, -1.04, 34.78], [-4.92, -1.02, 34.78], [-9.39, -11.3, 32.56], [-4.36, -2.21, 32.56], [-6.88, -11.32, 32.59], [-7.43, -10.12, 30.39], [-2.3, -1.01, 30.38], [-4.81, -0.98, 30.33], [-5.76, -0.0, 28.05], [-4.49, -2.29, 28.21], [-3.29, -0.11, 28.29], [-3.66, -3.3, 39.18], [-2.39, -5.6, 39.11], [-4.92, -5.56, 39.11], [-5.56, -4.44, 36.99], [-4.29, -6.74, 37.01], [-3.04, -4.43, 37.01], [-3.66, -3.31, 34.78], [-2.39, -5.59, 34.78], [-4.92, -5.57, 34.78], [-5.59, -4.46, 32.56], [-4.36, -6.75, 32.57], [-3.11, -4.47, 32.6], [-3.59, -3.25, 30.34], [-2.31, -5.53, 30.48], [-4.8, -5.52, 30.35], [-5.76, -4.53, 28.14], [-4.51, -6.8, 28.23], [-3.29, -4.65, 28.34], [-3.66, -7.85, 39.18], [-9.97, -10.15, 39.11], [-4.92, -10.11, 39.11], [-5.56, -8.99, 36.99], [-4.29, -11.29, 37.01], [-3.04, -8.98, 37.01], [-3.66, -7.85, 34.78], [-9.97, -10.14, 34.78], [-4.92, -10.12, 34.78], [-5.6, -9.01, 32.56], [-4.36, -11.29, 32.55], [-3.11, -9.03, 32.6], [-3.67, -7.84, 30.38], [-9.92, -10.1, 30.43], [-4.85, -10.06, 30.3], [-5.75, -9.16, 27.97], [-0.67, -0.07, 28.26], [-3.23, -9.11, 28.27], [-7.45, -1.03, 39.18], [-6.18, -3.32, 39.11], [-1.13, -3.28, 39.11], [-1.77, -2.17, 36.99], [-8.08, -4.46, 37.01], [-6.83, -2.15, 37.01], [-7.45, -1.03, 34.78], [-6.18, -3.31, 34.78], [-1.13, -3.3, 34.78], [-1.8, -2.19, 32.55], [-8.16, -4.48, 32.56], [-6.89, -2.22, 32.59], [-7.43, -1.06, 30.35], [-6.09, -3.29, 30.35], [-8.63, -3.28, 30.34], [-1.95, -2.3, 27.48], [-8.23, -4.59, 28.25], [-7.07, -2.29, 28.24]], "relaxed_positions_A": [[-3.79, -3.8, 6.9], [-5.69, -5.7, 7.66], [-7.59, -7.59, 8.4], [-5.69, -5.68, 10.3], [-7.58, -7.59, 11.04], [-5.69, -5.69, 11.78], [-3.79, -3.79, 13.7], [-5.69, -5.69, 14.44], [-7.58, -7.58, 15.19], [-5.69, -5.69, 17.1], [-7.58, -7.58, 17.85], [-5.69, -5.69, 18.59], [-3.79, -3.79, 20.51], [-5.68, -5.68, 21.31], [-7.56, -7.56, 21.98], [-5.67, -5.64, 24.1], [-7.63, -7.61, 24.53], [-5.34, -3.38, 26.76], [-3.79, -0.01, 6.9], [-5.69, -1.91, 7.66], [-7.59, -3.8, 8.4], [-5.69, -1.89, 10.3], [-7.58, -3.8, 11.04], [-5.69, -1.9, 11.78], [-3.79, 0.0, 13.7], [-5.69, -1.9, 14.44], [-7.58, -3.79, 15.19], [-5.69, -1.9, 17.1], [-7.58, -3.79, 17.85], [-5.69, -1.9, 18.59], [-3.79, 0.0, 20.51], [-5.68, -1.9, 21.33], [-7.65, -3.75, 21.98], [-5.7, -1.95, 23.91], [-7.42, -3.88, 24.53], [-9.46, -11.32, 26.29], [-7.58, -3.8, 6.9], [-1.9, -5.7, 7.66], [-3.8, -7.59, 8.4], [-1.9, -5.68, 10.3], [-3.79, -7.59, 11.04], [-9.48, -5.69, 11.78], [-7.58, -3.79, 13.7], [-1.9, -5.69, 14.44], [-3.79, -7.58, 15.19], [-1.9, -5.69, 17.1], [-3.79, -7.58, 17.85], [-9.48, -5.69, 18.59], [-7.58, -3.79, 20.51], [-9.47, -5.71, 21.34], [-3.81, -7.56, 21.98], [-9.45, -5.68, 24.11], [-3.81, -7.62, 24.53], [-2.12, -4.14, 27.05], [-0.0, -0.01, 6.9], [-1.9, -1.91, 7.66], [-3.8, -3.8, 8.4], [-1.9, -1.89, 10.3], [-3.79, -3.8, 11.04], [-1.9, -1.9, 11.78], [0.0, 0.0, 13.7], [-1.9, -1.9, 14.44], [-3.79, -3.79, 15.19], [-1.9, -1.9, 17.1], [-3.79, -3.79, 17.85], [-1.9, -1.9, 18.59], [0.0, 0.0, 20.51], [-1.89, -1.9, 21.05], [-3.7, -3.75, 21.98], [-1.88, -1.88, 25.66], [-3.82, -3.91, 24.51], [-5.91, -10.87, 27.09], [-3.79, -7.59, 6.9], [-5.69, -9.49, 7.66], [-3.8, -0.01, 8.4], [-5.69, -9.47, 10.3], [-3.79, -0.01, 11.04], [-5.69, -9.48, 11.78], [-3.79, -7.58, 13.7], [-5.69, -9.48, 14.44], [-7.58, -11.37, 15.19], [-5.69, -9.48, 17.1], [-3.79, 0.0, 17.85], [-5.69, -9.48, 18.59], [-3.79, -7.58, 20.51], [-5.69, -9.46, 21.33], [-3.69, -0.07, 21.97], [-5.68, -9.48, 24.09], [-7.64, -11.29, 24.47], [-5.71, -7.59, 26.92], [-7.58, -7.59, 6.9], [-9.48, -9.49, 7.66], [-0.01, -0.01, 8.4], [-9.48, -9.47, 10.3], [-0.0, -0.01, 11.04], [-9.48, -9.48, 11.78], [-7.58, -7.58, 13.7], [-9.48, -9.48, 14.44], [-11.37, -11.37, 15.19], [-9.48, -9.48, 17.1], [0.0, 0.0, 17.85], [-9.48, -9.48, 18.59], [-7.58, -7.58, 20.51], [-9.47, -9.48, 21.31], [-0.1, -0.07, 21.97], [-9.46, -9.5, 23.91], [-11.29, -11.28, 24.47], [-9.75, -8.22, 26.93], [-7.44, -5.55, 39.23], [-6.17, -7.84, 39.16], [-8.71, -7.8, 39.16], [-9.34, -6.69, 37.04], [-8.07, -8.98, 37.06], [-6.82, -6.67, 37.06], [-7.44, -5.55, 34.83], [-6.17, -7.83, 34.83], [-8.7, -7.81, 34.83], [-9.36, -6.7, 32.62], [-8.08, -8.97, 32.64], [-6.83, -6.71, 32.6], [-7.48, -5.58, 30.39], [-6.21, -7.85, 30.37], [-8.75, -7.82, 30.42], [-9.52, -6.84, 28.18], [-8.32, -9.13, 28.42], [-7.08, -6.82, 28.23], [-7.44, -10.1, 39.23], [-2.38, -1.02, 39.16], [-4.92, -0.98, 39.16], [-9.34, -11.24, 37.04], [-4.28, -2.16, 37.06], [-6.82, -11.22, 37.06], [-7.44, -10.1, 34.83], [-2.38, -1.01, 34.83], [-4.91, -0.99, 34.83], [-9.36, -11.26, 32.6], [-4.32, -2.16, 32.59], [-6.83, -11.26, 32.65], [-7.46, -10.12, 30.44], [-2.35, -1.01, 30.46], [-4.86, -1.0, 30.33], [-5.79, -0.03, 28.06], [-4.53, -2.27, 28.16], [-3.34, -0.17, 28.37], [-3.65, -3.27, 39.23], [-2.38, -5.57, 39.16], [-4.92, -5.53, 39.16], [-5.55, -4.41, 37.04], [-4.28, -6.71, 37.06], [-3.03, -4.4, 37.06], [-3.65, -3.28, 34.83], [-2.38, -5.56, 34.83], [-4.91, -5.54, 34.83], [-5.56, -4.42, 32.6], [-4.31, -6.7, 32.6], [-3.06, -4.42, 32.62], [-3.62, -3.25, 30.35], [-2.4, -5.57, 30.49], [-4.86, -5.51, 30.38], [-5.8, -4.52, 28.15], [-4.55, -6.78, 28.27], [-3.31, -4.68, 28.36], [-3.65, -7.82, 39.23], [-9.96, -10.12, 39.16], [-4.92, -10.08, 39.16], [-5.55, -8.96, 37.04], [-4.28, -11.26, 37.06], [-3.03, -8.95, 37.06], [-3.65, -7.82, 34.83], [-9.96, -10.11, 34.83], [-4.91, -10.09, 34.83], [-5.56, -8.98, 32.6], [-4.31, -11.24, 32.6], [-3.04, -8.98, 32.63], [-3.71, -7.85, 30.4], [-9.98, -10.12, 30.44], [-4.9, -10.06, 30.33], [-5.8, -9.16, 28.0], [-0.66, -0.05, 28.31], [-3.28, -9.15, 28.28], [-7.44, -1.0, 39.23], [-6.17, -3.29, 39.16], [-1.13, -3.25, 39.16], [-1.76, -2.14, 37.04], [-8.07, -4.43, 37.06], [-6.82, -2.12, 37.06], [-7.44, -1.0, 34.83], [-6.17, -3.28, 34.83], [-1.12, -3.27, 34.83], [-1.77, -2.16, 32.6], [-8.1, -4.43, 32.6], [-6.83, -2.17, 32.62], [-7.46, -1.05, 30.4], [-6.12, -3.28, 30.39], [-8.69, -3.29, 30.37], [-1.94, -2.25, 27.43], [-8.22, -4.57, 28.24], [-7.12, -2.28, 28.36]], "largest_force_eV_per_A": 0.052}, "notes_on_the_results": {"warnings": ["The joined cell has rearranged, moving an atom of O in BaO₂ by 2.9 Å, and another search could end elsewhere.", "The crystals have begun to react or mix, and the values include that. These atoms have lost at least half of their shortest bonds to their own crystal, and are bonded to the other: 5 O of BaO₂ (from O to Ta) and 2 O of BaO₂ (from O to Ni)."]}, "run_times": ["structure search with the learned potential PET-MAD and D3 (198 atoms): 531 s on 16 vCPUs (AMD EPYC).", "r²SCAN+rVV10 potentials and edges of a bulk crystal in our DFT code (3 atoms): 4 s on 16 vCPUs (Intel Xeon).", "HSE06 band edges of a bulk crystal in our DFT code (3 atoms): 8 s on 16 vCPUs (AMD EPYC).", "r²SCAN+rVV10 relaxation of a slab in our DFT code, 3 runs (90 to 198 atoms): 92 to 1,064 s each on 16 vCPUs (AMD EPYC, Intel Xeon).", "r²SCAN+rVV10 single point of a slab in our DFT code (198 atoms): 962 s on 60 vCPUs (Intel Xeon).", "r²SCAN+rVV10 single point of a slab in our DFT code, 2 runs (90 to 108 atoms): 91 to 207 s each on 16 vCPUs (AMD EPYC)."]}